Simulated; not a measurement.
{"formula": "SrNb4O11", "space_group": "P6_322", "property": "Raman spectrum", "method": {"name": "harmonic modes at Γ, from force constants, Born charges and Raman tensors by perturbation theory in r²SCAN, with Placzek's formula for a powder's areas at 532 nm and 300 K, off resonance", "program": "The DFT code, with our own scripts for the modes, their symmetries and their areas", "known_error": "In our tests on 40 insulators, half of 110 measured Raman lines were met within 1.4%, and nine in ten within 7%; the line of largest area was the one that is measured strongest in 8 of 10 crystals (whose spectra we took from memory), and no efficiency was set against a measured one."}, "notes": ["Strongest means of largest area. Widths aren't calculated, and a narrow line may stand taller.", "Only a few kinds of bond are examined in naming a mode's motion, so it may also stretch others.", "Polar modes are given at their transverse frequencies, with only the Raman area that is scattered within about 15 cm⁻¹ of those. Their longitudinal and oblique waves scatter at other frequencies, and are left out of the lines, the total and the shares.", "Wavevectors q are in the reciprocal axes of the conventional cell.", "The remaining notes are on the crystal's structure and ground state.", "In a wide-gap oxide of Ti, V, Nb, Ta, Mo or W, the gap in r²SCAN is typically 0 to 15% below the measured edge of absorption, by our tests."], "caution": "Some of these results are doubtful; see the notes after them.", "structure": {"cell": {"a": 6.28, "c": 12.35}, "sites": [["Sr", "2c", "1/3", "2/3", 0.25], ["Nb", "2d", "1/3", "2/3", 0.75], ["Nb", "6g", 0.6446, 0, 0], ["O", "4f", "1/3", "2/3", 0.0346], ["O", "6g", 0.2425, 0, 0], ["O", "12i", 0.0626, 0.4367, 0.6538]], "relaxed_in": "r²SCAN", "starting_structure": "a guess, made by putting other elements into another crystal's structure, and relaxing or resizing it with learned potentials"}, "values": {"lines_allowed_by_symmetry": 37, "strongest_line_cm-1": 144, "strongest_line_percent_of_area": 31, "strongest_line_efficiency_1e-9_per_cm_per_sr": 490, "total_efficiency_1e-9_per_cm_per_sr": 1600, "lines": [{"frequency_cm-1": 77, "symmetry": "E2", "area_percent_of_strongest": 5, "kinetic_energy_and_motion": "Nb 86%"}, {"frequency_cm-1": 96, "symmetry": "E1", "area_percent_of_strongest": 6, "kinetic_energy_and_motion": "Nb 58%, Sr 27%"}, {"frequency_cm-1": 107, "symmetry": "E2", "area_percent_of_strongest": 9, "kinetic_energy_and_motion": "Sr 55%, Nb 35%"}, {"frequency_cm-1": 115, "symmetry": "E1", "area_percent_of_strongest": 11, "kinetic_energy_and_motion": "Nb 88%"}, {"frequency_cm-1": 144, "symmetry": "E2", "area_percent_of_strongest": 100, "kinetic_energy_and_motion": "O 67%, Nb 27%"}, {"frequency_cm-1": 165, "symmetry": "E1", "area_percent_of_strongest": "<1", "kinetic_energy_and_motion": "O 49%, Sr 33%, Nb 17%"}, {"frequency_cm-1": 188, "symmetry": "E1", "area_percent_of_strongest": 6, "kinetic_energy_and_motion": "O 94%"}, {"frequency_cm-1": 191, "symmetry": "E2", "area_percent_of_strongest": 18, "kinetic_energy_and_motion": "Nb 51%, O 27%, Sr 22%"}, {"frequency_cm-1": 197, "symmetry": "E2", "area_percent_of_strongest": 15, "kinetic_energy_and_motion": "O 86%"}, {"frequency_cm-1": 218, "symmetry": "A1", "area_percent_of_strongest": 7, "kinetic_energy_and_motion": "O 56%, Nb 44%"}, {"frequency_cm-1": 223, "symmetry": "E2", "area_percent_of_strongest": "<1", "kinetic_energy_and_motion": "O 52%, Nb 45%"}, {"frequency_cm-1": 230, "symmetry": "E1", "area_percent_of_strongest": 1, "kinetic_energy_and_motion": "O 52%, Nb 32%, Sr 16%"}, {"frequency_cm-1": 232, "symmetry": "A1", "area_percent_of_strongest": 39, "kinetic_energy_and_motion": "O 56%, Nb 44%"}, {"frequency_cm-1": 255, "symmetry": "E2", "area_percent_of_strongest": "<1", "kinetic_energy_and_motion": "O 65%, Nb 30%"}, {"frequency_cm-1": 273, "symmetry": "E1", "area_percent_of_strongest": "<1", "kinetic_energy_and_motion": "O 80%, Nb 20%"}, {"frequency_cm-1": 320, "symmetry": "E2", "area_percent_of_strongest": 1, "kinetic_energy_and_motion": "O 93%"}, {"frequency_cm-1": 321, "symmetry": "E1", "area_percent_of_strongest": 1, "kinetic_energy_and_motion": "O 56%, Nb 43%"}, {"frequency_cm-1": 334, "symmetry": "E2", "area_percent_of_strongest": 4, "kinetic_energy_and_motion": "Nb 59%, O 41%"}, {"frequency_cm-1": 347, "symmetry": "A1", "area_percent_of_strongest": 3, "kinetic_energy_and_motion": "O 98%"}, {"frequency_cm-1": 353, "symmetry": "E1", "area_percent_of_strongest": "<1", "kinetic_energy_and_motion": "O 78%, Nb 22%"}, {"frequency_cm-1": 380, "symmetry": "E1", "area_percent_of_strongest": 3, "kinetic_energy_and_motion": "O 97%; stretches Nb–O"}, {"frequency_cm-1": 382, "symmetry": "E2", "area_percent_of_strongest": 4, "kinetic_energy_and_motion": "O 92%; stretches Nb–O"}, {"frequency_cm-1": 409, "symmetry": "E2", "area_percent_of_strongest": 6, "kinetic_energy_and_motion": "O 66%, Nb 34%"}, {"frequency_cm-1": 420, "symmetry": "E1", "area_percent_of_strongest": 5, "kinetic_energy_and_motion": "O 66%, Nb 34%; stretches Nb–O"}, {"frequency_cm-1": 450, "symmetry": "E2", "area_percent_of_strongest": "<1", "kinetic_energy_and_motion": "O 99%; stretches Nb–O"}, {"frequency_cm-1": 452, "symmetry": "E1", "area_percent_of_strongest": 1, "kinetic_energy_and_motion": "O 96%; stretches Nb–O"}, {"frequency_cm-1": 469, "symmetry": "A1", "area_percent_of_strongest": 2, "kinetic_energy_and_motion": "O 90%"}, {"frequency_cm-1": 480, "symmetry": "E2", "area_percent_of_strongest": 1, "kinetic_energy_and_motion": "O 94%; stretches Nb–O"}, {"frequency_cm-1": 531, "symmetry": "E1", "area_percent_of_strongest": 4, "kinetic_energy_and_motion": "O 87%; stretches Nb–O"}, {"frequency_cm-1": 537, "symmetry": "A1", "area_percent_of_strongest": 25, "kinetic_energy_and_motion": "O 100%"}, {"frequency_cm-1": 578, "symmetry": "E1", "area_percent_of_strongest": 2, "kinetic_energy_and_motion": "O 97%; stretches Nb–O"}, {"frequency_cm-1": 588, "symmetry": "E2", "area_percent_of_strongest": 2, "kinetic_energy_and_motion": "O 97%; stretches Nb–O"}, {"frequency_cm-1": 607, "symmetry": "E1", "area_percent_of_strongest": 2, "kinetic_energy_and_motion": "O 99%; stretches Nb–O"}, {"frequency_cm-1": 621, "symmetry": "E2", "area_percent_of_strongest": 32, "kinetic_energy_and_motion": "O 99%; stretches Nb–O"}, {"frequency_cm-1": 838, "symmetry": "E1", "area_percent_of_strongest": "<1", "kinetic_energy_and_motion": "O 100%; stretches Nb–O"}, {"frequency_cm-1": 843, "symmetry": "E2", "area_percent_of_strongest": 4, "kinetic_energy_and_motion": "O 99%; stretches Nb–O"}, {"frequency_cm-1": 873, "symmetry": "A1", "area_percent_of_strongest": 2, "kinetic_energy_and_motion": "O 100%; stretches Nb–O"}], "optical_modes_by_where_symmetry_allows_them": {"Raman": "6A1 + 16E2", "infrared": "9A2", "Raman and infrared": "15E1", "neither Raman nor infrared": "8B1 + 8B2"}, "mean_electronic_permittivity": 5.55}, "ground_state": {"method": "r²SCAN", "program": "dft", "energy_above_hull_meV_per_atom": 0, "magnetic_order": "none"}, "notes_on_the_results": {"notes": ["For the three strongest lines, the sites with at least 15% of the kinetic energy are: O2 (43%), Nb2 (27%) and O3 (17%) in the E2 line at 144 cm⁻¹; Nb2 (44%) and O3 (40%) in the A1 line at 232 cm⁻¹; O3 (45%) and O1 (45%) in the E2 line at 621 cm⁻¹. An element's sites are numbered in the structure's order.", "Its harmonic spectrum, by frozen waves, has a mode of 28i cm⁻¹ at q = (1/8, 1/8, 0), so the crystal may distort at 0 K, and all of this is for the undistorted structure."]}, "run_times": {"this_property": ["r²SCAN DFPT Γ-point phonons, permittivity and Born charges with their ground state (32 atoms, 32 k-points, further k-points of its own for the field's response): 83 s on 16 vCPUs (AMD EPYC).", "r²SCAN DFPT Γ-point phonons with their ground state (32 atoms, 108 k-points): 3.6 min on 16 vCPUs (AMD EPYC).", "r²SCAN DFPT Raman tensors and χ⁽²⁾ with their ground state (32 atoms, 18 k-points, 75-point k-mesh for the density and further k-points of its own for the field's response): 4.0 min on 16 vCPUs (AMD EPYC).", "Together these used 2.4 vCPU-hours."]}}